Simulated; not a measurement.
{"series": "The Σ17 (223)[1-10] symmetric tilt boundary in CsCl type crystals", "what_changes": "the crystal", "about": "These values are gathered from the members' own records, and the series may have further members that aren't given here. A pair of members is compared in the methods that have both. The methods disagree on it if two put it in opposite orders, each by more than any stated margin, and it's otherwise too close to tell if one is within that margin. Signs are counted likewise. A percentage is null where the mean size is within the margin. Agreement between methods doesn't show that they're right.", "quantities": [{"quantity": "the boundary's energy, in J/m²"}, {"quantity": "the work of separation, in J/m²"}, {"quantity": "the excess volume, in Å³/Å²", "methods_and_checks": ["DFT at 0 K in the DFT code, on the lowest form that a search with potentials found, but for any that was set aside. r²SCAN relaxed it, and PBEsol and RPBE are single points, scaled to their own bulk volumes. The boundary has the crystal's own composition. The parted faces keep the boundary's repeat, with no larger reconstruction, and may keep part of the boundary. A larger repeat or a further search may find a weaker cut. Our energies of conducting compounds' boundaries have no lab check, as we found no usable measurement."], "members": [{"member": "NiAl", "note": "The grains are distorted even in their middles (an atom's neighbours lie up to 0.15 Å from their places), so the two boundaries interact. ", "r²SCAN": 0.31}, {"member": "RhAl", "r²SCAN": 0.38}, {"member": "RuAl", "r²SCAN": 0.33}]}]}